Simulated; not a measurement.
{"material": "P4/mmm NbIr(100) on F-43m GaP(110)", "family": "metals on semiconductors and insulators", "design": {"substrate": "GaP", "film": "NbIr", "fit": 1}, "method": "One abrupt interface between two stoichiometric slabs in vacuum, at 0 K, with the film strained to the substrate. Indices are on the axes of each space group's standard setting. Each crystal was relaxed beforehand in r²SCAN+rVV10 in VASP. The learned potential PET-MAD ranked its faces and endings, and with D3 chose the arrangement, and but for magnetic metals and some other magnets set the film's thinning and inner displacements and each slab's far face, which DFT holds as they are. r²SCAN+rVV10 in our DFT code (PAW, 480 eV, dipole correction) relaxed up to 6 Å on each side of the interface, and the same atoms of each slab alone, for up to three pairs of endings. The values are those of the pair with the highest work of separation less the cost of its two cuts, which is the potential's less what the bare slabs gain in DFT. Band edges are those of the unstrained bulk crystals in HSE06, plus any spin–orbit shift from r²SCAN in VASP, lined up by the atoms' potentials in each slab's middle, and followed to the interface along any field there.", "check_against_measurements": {"summary": "The barriers were compared with published measurements on 249 pairs, whatever face was measured and with a pair's two barriers related by its measured gap, and were 0.45 eV off for electrons and 0.53 for holes (root mean square), with the largest misses on wide gaps. Their differences between two substrates under one metal beat predicting none, though for electrons only narrowly without the gaps of over 5 eV, but those between two metals on one substrate didn't: they were 0.44 eV off against 0.38, though 70% of those measured at 0.2 eV or more had the right sign. The works were compared with those of 62 pairs, mostly from liquid drops on ceramics or glass and then raised by 28% (the median by which the solid metals' calculated surface energies exceed their liquids' measured surface tensions), and were 0.76 J/m² too high on average, most of all on nitrides, SiC and diamond, and their differences were worse than predicting none (1.04 against 0.54 J/m²). The dipole is unchecked. Where two metals' barriers were calculated to differ by 0.65 eV or more, the measured difference was typically a third of that, so a ranking of metals is the calculation's, and may not hold in real contacts. The 25 electron barriers that were calculated at 0.6 eV or less, with 1.5 eV or more for holes, were 0.5 eV too low on average. About a fifth of the library was added after this comparison: most of its magnets, ordered alloys and semimetals, every crystal of over 24 atoms, and those with Pr, Nd or a noble gas. Eleven electron barriers with those metals, seven of them Cr's, were then 0.77 eV off, or 0.43 without Cr on BN, which was 2.2 eV too low. Three more were stopped unfinished.", "properties": {"electron barrier": {"bar": "missed, with an error in a change of substrate of 0.63 eV, against a bar of 0.40 and 1.31 for predicting no change", "least_change_taken_as_resolved": "0.65 eV"}, "hole barrier": {"bar": "missed, with an error in a change of substrate of 0.80 eV, against a bar of 0.40 and 1.71 for predicting no change", "least_change_taken_as_resolved": "0.8 eV"}}, "failed": {"a barrier's change between two metals on one substrate": "an error of 0.44 eV, against a bar of 0.40 and 0.38 for predicting no change", "work of separation": "an error in a change of 1.04 J/m², against a bar of 0.45 and 0.54 for predicting no change"}}, "known_limit": "Against measurements of liquid metals on crystals with a gap, this method's works of separation did worse than predicting no change. They are those of ideal, clean faces, and can be many times the measured ones, above all on diamond, SiC and nitrides. Our DFT code often warns that a k-mesh, which is shifted off Γ, lacks the crystal's symmetry. For 107 bulk crystals with that warning, the HSE06 gaps were within 0.1 eV of VASP's. Its effect on the slabs is untested.", "warnings": ["Nothing tests how far the two crystals would react in time, or whether this interface could be grown. Other faces, endings or oxygen contents can give very different values."], "caution": "Some of these results are doubtful; see the notes after them.", "substrate": {"formula": "GaP", "space_group": "F-43m", "lattice_lengths_A": [5.434, 5.434, 5.434], "face": "(110)", "cells_in_the_ending": 1, "outer_planes_before_relaxing": "GaP, GaP at 1.9 Å", "on_the_relaxed_bare_face": "each element's outermost atom lies at a depth of 0.0 Å for P and 0.6 Å for Ga", "hse06_gap_eV": 2.21, "r2scan_rvv10_gap_without_spin_orbit_coupling_eV": 1.79, "spin_orbit_coupling_included": true, "bare_ionisation_energy_eV": 5.75, "bare_electron_affinity_eV": 3.54}, "film": {"formula": "NbIr", "space_group": "P4/mmm", "lattice_lengths_A": [2.853, 2.853, 3.857], "face": "(100)", "cells_in_the_ending": 1, "outer_planes_before_relaxing": "Ir, Nb at 1.4 Å, Ir at 2.9 Å", "on_the_relaxed_bare_face": "each element's outermost atom lies at a depth of 0.0 Å for Ir and 1.2 Å for Nb", "note": "The lattice lengths are the unstrained crystal's, and the bare levels the strained film's.", "bare_work_function_eV": 4.66}, "fit": "2 cells of NbIr(100) on 1 of GaP(110), with [001] along [1-10], in 20.9 Å² and 40 atoms; the film is strained by −0.4% and −4.8% in the plane and +2.4% along its normal", "values": {"electron_barrier_eV": 1.19, "hole_barrier_eV": 1.03, "work_of_separation_J_per_m2": 3.13, "shortest_distance_across_A": 2.23, "interface_dipole_eV": -0.06}, "standard_errors": {}, "definitions": {"electron_barrier_eV": "The substrate's conduction edge less the Fermi level.", "hole_barrier_eV": "The Fermi level less the substrate's valence edge.", "work_of_separation_J_per_m2": "The energy to part the interface into two relaxed slabs, with the film still strained.", "shortest_distance_across_A": "The shortest distance between an atom of the substrate and one of the film.", "interface_dipole_eV": "How far joining raises the film's levels against the substrate's, from where a common vacuum level puts them."}, "search": ["the learned potential PET-MAD, with D3's dispersion, relaxed 32 placings of 2 pairs of endings, and has a work of separation of 3.38 J/m² for this one", "GaP ends, before relaxing and in one cell of its face, in GaP, GaP at 1.9 Å", "NbIr ends, before relaxing and in one cell of its face, in Ir, Nb at 1.4 Å, Ir at 2.9 Å", "NbIr's (100) is (110) on the fcc-like axes that are often used for it"], "other_endings": ["in the same DFT with NbIr ending in Nb, Ir at 1.4 Å, Nb at 2.9 Å, which ranks 0.48 J/m² behind: electron barrier 1.29 eV, hole barrier 0.93 eV, dipole −0.75 eV and work of separation 2.62 J/m², with a bare work function of 4.07 eV for NbIr and Nb–P nearest across (its joined cell's furthest atom, of Ga, moved 0.24 Å)"], "bonding": "shortest distance across 2.23 Å (Ir–P, the film's atom first); contacts within 1.17 times their covalent radii and 0.7 Å of both atoms' shortest: Ir–P 9.6 per nm² at 2.23–2.24 Å, Ir–Ga 19.2 per nm² at 2.65–2.79 Å, Nb–Ga 4.8 per nm² at 2.77 Å", "structure": {"cell_A": [[3.843, 0.0, 0.0], [0.0, 5.434, 0.0], [0.0, 0.0, 46.08]], "symbols": "Ga P Ga P Ga P Ga P Ga P Ga P Ga P Ga P Ga P Ga P Nb Ir Nb Ir Nb Ir Nb Ir Nb Ir Nb Ir Nb Ir Nb Ir Nb Ir Nb Ir", "substrate_atoms": 20, "positions_from_the_learned_potential_A": [[1.92, 2.34, 7.47], [3.84, 1.2, 6.87], [3.84, 0.0, 8.92], [1.92, 4.08, 9.01], [1.92, 2.7, 10.93], [3.84, 1.34, 10.9], [0.0, 0.0, 12.83], [1.92, 4.08, 12.83], [1.92, 2.72, 14.75], [0.0, 1.36, 14.75], [0.0, 0.0, 16.68], [1.92, 4.08, 16.68], [1.92, 2.72, 18.6], [0.0, 1.36, 18.6], [0.0, 0.01, 20.53], [1.92, 4.12, 20.47], [1.93, 2.7, 22.28], [0.0, 1.35, 22.48], [0.01, 0.93, 24.83], [1.91, 3.7, 24.39], [0.01, 1.01, 39.21], [1.93, 2.36, 37.89], [0.01, 1.0, 36.36], [1.93, 2.36, 34.89], [0.01, 1.0, 33.44], [1.93, 2.36, 31.98], [0.01, 1.0, 30.53], [1.93, 2.36, 29.05], [0.0, 1.0, 27.6], [1.93, 2.35, 26.16], [0.01, 3.72, 39.21], [1.93, 5.07, 37.89], [0.01, 3.72, 36.36], [1.93, 5.08, 34.89], [0.01, 3.72, 33.44], [1.93, 5.08, 31.98], [0.01, 3.72, 30.49], [1.93, 5.07, 29.03], [0.01, 3.71, 27.51], [1.92, 5.09, 26.12]], "relaxed_positions_A": [[1.92, 2.34, 7.47], [3.84, 1.2, 6.87], [3.84, 0.0, 8.92], [1.92, 4.08, 9.01], [1.92, 2.7, 10.93], [3.84, 1.34, 10.9], [0.0, 0.0, 12.83], [1.92, 4.08, 12.83], [1.92, 2.72, 14.75], [0.0, 1.36, 14.75], [0.0, 0.0, 16.68], [1.92, 4.08, 16.68], [1.92, 2.72, 18.6], [0.0, 1.36, 18.6], [0.0, 0.0, 20.54], [1.92, 4.1, 20.48], [1.92, 2.71, 22.32], [0.0, 1.35, 22.48], [0.0, 0.88, 24.83], [1.92, 3.71, 24.42], [0.01, 1.01, 39.22], [1.92, 2.36, 37.9], [0.0, 1.0, 36.37], [1.92, 2.36, 34.9], [0.0, 1.0, 33.45], [1.93, 2.36, 31.99], [0.0, 1.0, 30.56], [1.93, 2.36, 29.1], [0.0, 1.0, 27.59], [1.92, 2.36, 26.2], [0.01, 3.72, 39.22], [1.92, 5.07, 37.9], [0.0, 3.72, 36.37], [1.92, 5.08, 34.9], [0.0, 3.72, 33.45], [1.93, 5.08, 31.99], [0.0, 3.72, 30.55], [1.92, 5.08, 29.08], [0.0, 3.71, 27.58], [1.93, 5.09, 26.18]], "largest_force_eV_per_A": 0.033}, "notes_on_the_results": {"warnings": ["The crystals have begun to react or mix, and the values include that. These atoms have lost at least half of their shortest bonds to their own crystal, and are bonded to the other: 1 Ga of GaP (from P to Ir) and 1 P of GaP (from Ga to Ir)."]}, "run_times": ["structure search with the learned potential PET-MAD and D3 (40 atoms): 119 s on 16 vCPUs (AMD EPYC).", "r²SCAN+rVV10 potentials and edges of a bulk crystal in our DFT code (2 atoms): 3 s on 16 vCPUs (AMD EPYC).", "HSE06 band edges of a bulk crystal in our DFT code (2 atoms): 8 s on 16 vCPUs (Intel Xeon).", "r²SCAN+rVV10 relaxation of a slab in our DFT code, 5 runs (20 to 40 atoms): 28 to 100 s each on 16 vCPUs (AMD EPYC, Intel Xeon).", "r²SCAN+rVV10 single point of a slab in our DFT code, 5 runs (20 to 40 atoms): 22 to 123 s each on 16 vCPUs (Intel Xeon)."]}